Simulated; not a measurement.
{"formula": "NbBr2F2", "space_group": "Immm", "property": "orbital make-up of the electronic states", "method": {"name": "r²SCAN+rVV10, with Löwdin's projections of the states", "program": "our DFT code", "known_error": "In our tests on 61 crystals, our DFT code and VASP agreed within 0.05 eV on a centre and 1 point on a share nine times in ten, but another choice of orbitals often changes a share by 10 to 60% of itself, and typically moves a centre by 0.1 eV, or by 0.3 for an early metal's d and 0.7 for a metal's p."}, "notes": ["Our DFT code projects the states on free atoms' orbitals, made orthogonal by Löwdin's method, and our own script averages over energy, so counts and shares are approximate.", "A shell's centre is the mean energy of the middle 80% of its filled states, over all its element's atoms, and its marks are the means around their 10% and 90% points. Its count includes its share of the bonds, so a formally empty shell has one too.", "What a shell has below the lowest energy that is counted, as in the 2s bands of N, O and F, is left out, so its count can be short.", "Energies are from the valence-band top, and states are counted down to −12 eV. A shell may have gaps between its marks, so its centre is a mean and needn't be a level. Weight in a distant band can pull a mark far out, and the centre too.", "The shares of the highest filled and the lowest empty state are means over any states that are degenerate with them. Those within 0.3 eV can differ, since a flatter band nearby can outweigh that state.", "The rest of the states lies in shells that aren't named, such as most elements' outer s, or in no orbital, as between the atoms. Most metals' empty p shells aren't projected on, so their neighbours' counts and shares take in part of that weight.", "These states are calculated without spin–orbit coupling, which would split Br 4p.", "The remaining notes are on the crystal's structure and ground state.", "The gap of a halide in r²SCAN+rVV10 is typically 25 to 35% too narrow, by our tests."], "caution": "The crystal's structure or ground state is in some doubt; see the notes after the results.", "structure": {"cell": {"a": 6.989, "b": 7.748, "c": 7.855}, "sites": [["Nb", "4e", 0.2148, 0, 0], ["Br", "4i", 0, 0, 0.2644], ["Br", "4j", 0.5, 0, 0.2254], ["F", "8n", 0.2254, 0.2418, 0]], "relaxed_in": "r²SCAN+rVV10", "starting_structure": "a guess, made by putting other elements into another crystal's structure, and relaxing or resizing it with learned potentials"}, "values": {"filled_shells": {"Nb 4d": {"electrons_per_atom": 3.1, "centre_eV": -3.43, "lower_mark_eV": -6.0, "upper_mark_eV": -0.1}, "Br 4p": {"electrons_per_atom": 5.2, "centre_eV": -2.69, "lower_mark_eV": -4.6, "upper_mark_eV": -1.5}, "F 2p": {"electrons_per_atom": 5.4, "centre_eV": -4.89, "lower_mark_eV": -6.3, "upper_mark_eV": -3.7}}, "shares_within_0.3_eV_of_the_valence_band_top_percent": {"Nb 4d": 79, "Br 4p": 17, "the rest": 3}, "shares_within_0.3_eV_of_the_conduction_band_bottom_percent": {"Nb 4d": 70, "F 2p": 17, "Br 4p": 9, "the rest": 4}, "shares_of_the_highest_filled_state_percent": {"Nb 4d": 76, "Br 4p": 20, "the rest": 4}, "shares_of_the_lowest_empty_state_percent": {"Nb 4d": 68, "F 2p": 17, "Br 4p": 10, "the rest": 6}}, "ground_state": {"method": "r²SCAN+rVV10", "program": "our DFT code", "energy_above_hull_meV_per_atom": 0, "magnetic_order": "none"}, "notes_on_the_results": {"notes": ["The remaining notes are on the crystal's structure and ground state.", "Learned potentials relaxed some other structures of this formula and put them higher, and DFT didn't calculate them, so one may still be lower."]}, "run_times": {"this_property": ["Our DFT code, r²SCAN+rVV10 single point with density of states (10 atoms, 5×5×5 k-mesh, 11×11×11 k-mesh for the density of states): 18 s on 16 vCPUs (Intel Xeon)."]}}